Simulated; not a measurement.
{"material": "Pm-3n Mo₃Ge(100) on R-3 NiTiO₃(10-11)", "family": "metals on semiconductors and insulators", "design": {"substrate": "NiTiO3", "film": "Mo3Ge", "fit": 1}, "method": "One abrupt interface between two stoichiometric slabs in vacuum, at 0 K, with the film strained to the substrate. Indices are on the axes of each space group's standard setting. Each crystal was relaxed beforehand in r²SCAN+rVV10 in VASP. The learned potential PET-MAD ranked its faces and endings, and with D3 chose the arrangement, and but for magnetic metals and some other magnets set the film's thinning and inner displacements and each slab's far face, which DFT holds as they are. r²SCAN+rVV10 in our DFT code (PAW, 480 eV, dipole correction) relaxed up to 6 Å on each side of the interface, and the same atoms of each slab alone, for up to three pairs of endings. The values are those of the pair with the highest work of separation less the cost of its two cuts, which is the potential's less what the bare slabs gain in DFT. Band edges are those of the unstrained bulk crystals in HSE06, plus any spin–orbit shift from r²SCAN in VASP, lined up by the atoms' potentials in each slab's middle, and followed to the interface along any field there.", "check_against_measurements": {"summary": "The barriers were compared with published measurements on 249 pairs, whatever face was measured and with a pair's two barriers related by its measured gap, and were 0.45 eV off for electrons and 0.53 for holes (root mean square), with the largest misses on wide gaps. Their differences between two substrates under one metal beat predicting none, though for electrons only narrowly without the gaps of over 5 eV, but those between two metals on one substrate didn't: they were 0.44 eV off against 0.38, though 70% of those measured at 0.2 eV or more had the right sign. The works were compared with those of 62 pairs, mostly from liquid drops on ceramics or glass and then raised by 28% (the median by which the solid metals' calculated surface energies exceed their liquids' measured surface tensions), and were 0.76 J/m² too high on average, most of all on nitrides, SiC and diamond, and their differences were worse than predicting none (1.04 against 0.54 J/m²). The dipole is unchecked. Where two metals' barriers were calculated to differ by 0.65 eV or more, the measured difference was typically a third of that, so a ranking of metals is the calculation's, and may not hold in real contacts. The 25 electron barriers that were calculated at 0.6 eV or less, with 1.5 eV or more for holes, were 0.5 eV too low on average. About a fifth of the library was added after this comparison: most of its magnets, ordered alloys and semimetals, every crystal of over 24 atoms, and those with Pr, Nd or a noble gas. Eleven electron barriers with those metals, seven of them Cr's, were then 0.77 eV off, or 0.43 without Cr on BN, which was 2.2 eV too low. Three more were stopped unfinished.", "properties": {"electron barrier": {"bar": "missed, with an error in a change of substrate of 0.63 eV, against a bar of 0.40 and 1.31 for predicting no change", "least_change_taken_as_resolved": "0.65 eV"}, "hole barrier": {"bar": "missed, with an error in a change of substrate of 0.80 eV, against a bar of 0.40 and 1.71 for predicting no change", "least_change_taken_as_resolved": "0.8 eV"}}, "failed": {"a barrier's change between two metals on one substrate": "an error of 0.44 eV, against a bar of 0.40 and 0.38 for predicting no change", "work of separation": "an error in a change of 1.04 J/m², against a bar of 0.45 and 0.54 for predicting no change"}}, "known_limit": "Against measurements of liquid metals on crystals with a gap, this method's works of separation did worse than predicting no change. They are those of ideal, clean faces, and can be many times the measured ones, above all on diamond, SiC and nitrides. Our DFT code often warns that a k-mesh, which is shifted off Γ, lacks the crystal's symmetry. For 107 bulk crystals with that warning, the HSE06 gaps were within 0.1 eV of VASP's. Its effect on the slabs is untested.", "warnings": ["HSE06 can miss a magnet's gap by over 1 eV. It makes those of iron(III)'s and chromium(III)'s oxides too wide, and those of manganese(II)'s compounds too narrow.", "Nothing tests how far the two crystals would react in time, or whether this interface could be grown. Other faces, endings or oxygen contents can give very different values."], "caution": "Some of these results are doubtful; see the notes after them.", "substrate": {"formula": "NiTiO3", "space_group": "R-3", "lattice_lengths_A": [5.018, 5.018, 13.658], "face": "(10-11)", "cells_in_the_ending": 1, "outer_planes_before_relaxing": "O₂, Ni₂ at 0.4 Å, O₂ at 0.8 Å, Ti₂ at 1.2 Å", "on_the_relaxed_bare_face": "each element's outermost atom lies at a depth of 0.0 Å for O, 0.5 Å for Ni and 1.2 Å for Ti", "hse06_gap_eV": 4.17, "r2scan_rvv10_gap_without_spin_orbit_coupling_eV": 2.34, "spin_orbit_coupling_included": false, "bare_ionisation_energy_eV": 7.37, "bare_electron_affinity_eV": 3.2}, "film": {"formula": "Mo3Ge", "space_group": "Pm-3n", "lattice_lengths_A": [4.932, 4.932, 4.932], "face": "(100)", "cells_in_the_ending": 1, "outer_planes_before_relaxing": "Mo, Mo₂Ge at 1.2 Å, Mo at 2.5 Å", "on_the_relaxed_bare_face": "each element's outermost atom lies at a depth of 0.0 Å for Mo and 0.8 Å for Ge", "note": "The lattice lengths are the unstrained crystal's, and the bare levels the strained film's.", "bare_work_function_eV": 4.13}, "fit": "2 cells of Mo₃Ge(100) on 1 of NiTiO₃(10-11), with [010] along [1-210], in 48.0 Å² and 140 atoms; the film is strained by +1.8% and −3.1% in the plane and +0.5% along its normal", "values": {"electron_barrier_eV": 1.1, "hole_barrier_eV": 3.06, "work_of_separation_J_per_m2": 2.43, "shortest_distance_across_A": 2.12, "interface_dipole_eV": -0.17}, "standard_errors": {}, "definitions": {"electron_barrier_eV": "The substrate's conduction edge less the Fermi level.", "hole_barrier_eV": "The Fermi level less the substrate's valence edge.", "work_of_separation_J_per_m2": "The energy to part the interface into two relaxed slabs, with the film still strained.", "shortest_distance_across_A": "The shortest distance between an atom of the substrate and one of the film.", "interface_dipole_eV": "How far joining raises the film's levels against the substrate's, from where a common vacuum level puts them."}, "search": ["the learned potential PET-MAD, with D3's dispersion, relaxed 32 placings of 2 pairs of endings, and has a work of separation of 1.80 J/m² for this one", "NiTiO₃ ends, before relaxing and in one cell of its face, in O₂, Ni₂ at 0.4 Å, O₂ at 0.8 Å, Ti₂ at 1.2 Å", "Mo₃Ge ends, before relaxing and in one cell of its face, in Mo, Mo₂Ge at 1.2 Å, Mo at 2.5 Å", "the potential has no spin, and was given Mg in place of Ni"], "other_endings": ["in the same DFT with Mo₃Ge ending in Mo₂Ge, Mo at 1.2 Å, Mo₂Ge at 2.5 Å, which ranks 0.77 J/m² behind: electron barrier 1.37 eV, hole barrier 2.80 eV, dipole +0.10 eV and work of separation 1.96 J/m², with a bare work function of 4.67 eV for Mo₃Ge and Mo–O nearest across (its joined cell's furthest atom, of O, moved 0.36 Å)"], "bonding": "shortest distance across 2.12 Å (Mo–O, the film's atom first); contacts within 1.17 times their covalent radii and 0.7 Å of both atoms' shortest: Mo–O 10.4 per nm² at 2.12–2.21 Å, Mo–Ni 6.3 per nm² at 2.66–2.82 Å, Mo–Ti 2.1 per nm² at 2.76 Å", "magnetism": ["bulk NiTiO₃ is antiferromagnetic, with 1.6 µB on Ni, which came lowest from 8 collinear starts in VASP's r²SCAN before it was relaxed, by 3 meV for each magnetic atom; longer and non-collinear orders weren't tried, and the real crystal's may differ", "in our DFT code's spheres, which differ from VASP's, its magnetic atoms nearest the interface have 1.0 to 1.4 µB on Ni, against 1.5 µB on Ni at the bare face; inside the slab they have 1.6 µB on Ni", "NiTiO₃'s cells are counted as magnetic ones, and its slab's moments needn't cancel", "with spins started as in the bulk, the joined cell has −0.8 µB, and its parts 0.0"], "moments_of_the_structures_atoms_bohr_magnetons": [-0.05, 0.05, 1.54, -1.54, -0.03, 0.03, -0.02, 0.02, -0.1, 0.1, -0.1, 0.1, -0.03, 0.03, -0.07, 0.07, 1.63, -1.63, -0.07, 0.07, -0.07, 0.07, 1.62, -1.62, -0.07, 0.07, -0.04, 0.04, -0.07, 0.07, -0.07, 0.07, -0.04, 0.04, -0.07, 0.07, 1.62, -1.62, -0.07, 0.07, -0.07, 0.07, 1.62, -1.62, -0.07, 0.07, -0.04, 0.04, -0.07, 0.07, -0.07, 0.07, -0.04, 0.04, -0.07, 0.07, 1.62, -1.62, -0.07, 0.07, -0.07, 0.07, 1.61, -1.61, -0.07, 0.07, -0.04, 0.04, -0.07, 0.07, -0.07, 0.07, -0.05, 0.05, -0.07, 0.07, 1.61, -1.61, -0.08, 0.07, -0.07, 0.08, 1.62, -1.61, -0.07, 0.06, -0.03, 0.03, -0.04, 0.05, -0.07, 0.04, -0.05, 0.04, -0.02, 0.0, 1.0, -1.37, -0.04, 0.02, 0.0, 0.0, 0.0, 0.01, 0.0, -0.0, -0.0, -0.01, -0.0, 0.01, -0.0, 0.01, -0.01, -0.0, -0.0, -0.01, -0.1, 0.04, -0.0, 0.02, -0.01, -0.01, 0.0, 0.07, 0.01, 0.01, -0.0, -0.02, -0.0, -0.01, 0.0, 0.05, 0.01, -0.01, -0.0, -0.02, -0.0, -0.12, -0.0, -0.03], "structure": {"cell_A": [[5.018, 0.0, 0.0], [0.0, 9.555, 0.0], [0.0, 0.0, 46.08]], "symbols": "O O Ni Ni O O Ti Ti O O O O Ti Ti O O Ni Ni O O O O Ni Ni O O Ti Ti O O O O Ti Ti O O Ni Ni O O O O Ni Ni O O Ti Ti O O O O Ti Ti O O Ni Ni O O O O Ni Ni O O Ti Ti O O O O Ti Ti O O Ni Ni O O O O Ni Ni O O Ti Ti O O O O Ti Ti O O Ni Ni O O Mo Mo Ge Mo Mo Mo Ge Mo Mo Mo Ge Mo Mo Mo Ge Mo Mo Mo Ge Mo Mo Mo Ge Mo Mo Mo Ge Mo Mo Mo Ge Mo Mo Mo Ge Mo Mo Mo Ge Mo", "substrate_atoms": 100, "positions_from_the_learned_potential_A": [[4.3, 8.55, 6.82], [1.79, 3.77, 6.82], [0.1, 2.92, 7.31], [2.6, 7.7, 7.31], [1.17, 6.28, 7.73], [3.68, 1.5, 7.73], [4.94, 0.02, 8.08], [2.43, 4.79, 8.08], [1.71, 9.02, 8.39], [4.22, 4.24, 8.38], [3.42, 6.62, 8.76], [0.91, 1.85, 8.76], [0.05, 5.93, 9.18], [2.56, 1.15, 9.18], [4.03, 9.26, 9.62], [1.52, 4.48, 9.62], [0.01, 3.15, 10.13], [2.52, 7.93, 10.13], [0.72, 7.11, 10.47], [3.23, 2.33, 10.47], [1.82, 0.2, 10.96], [4.33, 4.98, 10.96], [2.53, 4.12, 11.34], [0.02, 8.9, 11.34], [3.49, 7.52, 11.86], [0.98, 2.74, 11.86], [2.51, 1.38, 12.21], [5.02, 6.16, 12.21], [4.2, 0.67, 12.58], [1.69, 5.44, 12.58], [0.82, 7.9, 13.03], [3.33, 3.12, 13.03], [2.51, 7.19, 13.4], [0.0, 2.41, 13.4], [1.54, 1.05, 13.78], [4.05, 5.82, 13.78], [2.51, 4.51, 14.25], [5.02, 9.28, 14.25], [3.23, 8.41, 14.62], [0.72, 3.63, 14.62], [4.3, 1.48, 15.13], [1.79, 6.25, 15.13], [0.0, 5.38, 15.5], [2.51, 0.6, 15.5], [0.97, 8.84, 15.98], [3.48, 4.06, 15.98], [5.02, 2.7, 16.35], [2.51, 7.48, 16.35], [1.69, 1.98, 16.73], [4.2, 6.76, 16.73], [3.33, 9.22, 17.17], [0.82, 4.44, 17.17], [0.0, 8.5, 17.54], [2.51, 3.73, 17.54], [4.05, 2.36, 17.92], [1.54, 7.14, 17.92], [5.02, 5.82, 18.4], [2.51, 1.05, 18.4], [0.72, 0.17, 18.76], [3.23, 4.95, 18.76], [1.79, 2.79, 19.27], [4.3, 7.57, 19.27], [2.51, 6.7, 19.64], [0.0, 1.92, 19.64], [3.48, 0.6, 20.12], [0.97, 5.38, 20.12], [2.51, 4.02, 20.49], [5.02, 8.79, 20.49], [4.2, 3.3, 20.87], [1.69, 8.08, 20.87], [0.82, 0.98, 21.31], [3.33, 5.76, 21.31], [2.51, 0.26, 21.66], [0.0, 5.05, 21.66], [1.52, 3.7, 22.06], [4.04, 8.46, 22.06], [2.48, 7.09, 22.55], [4.98, 2.32, 22.52], [3.2, 1.46, 22.92], [0.69, 6.21, 22.97], [4.29, 4.1, 23.45], [1.78, 8.87, 23.41], [5.0, 8.06, 23.78], [2.49, 3.29, 23.79], [0.96, 1.96, 24.23], [3.45, 6.69, 24.31], [4.98, 5.28, 24.68], [2.47, 0.51, 24.64], [1.61, 4.56, 25.23], [4.14, 9.37, 25.14], [3.27, 2.22, 25.46], [0.8, 6.99, 25.49], [0.0, 1.55, 25.71], [2.51, 6.32, 25.83], [3.94, 4.93, 26.24], [1.42, 0.2, 26.09], [0.06, 8.34, 26.74], [2.39, 3.41, 26.8], [0.48, 2.54, 27.22], [3.27, 7.4, 27.16], [0.55, 8.01, 39.04], [3.06, 8.02, 39.04], [1.81, 5.63, 39.26], [4.32, 5.63, 38.23], [1.81, 6.82, 36.81], [1.81, 4.44, 36.81], [4.32, 8.02, 36.74], [4.31, 5.63, 35.65], [0.55, 8.02, 34.38], [3.06, 8.01, 34.38], [1.81, 5.63, 34.38], [4.31, 5.62, 33.17], [1.81, 6.82, 31.89], [1.8, 4.45, 31.91], [4.28, 8.0, 31.93], [4.31, 5.6, 30.67], [0.58, 7.99, 29.6], [3.09, 7.98, 29.28], [1.69, 5.59, 29.11], [4.21, 5.74, 28.24], [0.55, 3.24, 39.04], [3.06, 3.24, 39.04], [1.81, 0.85, 39.26], [4.32, 0.85, 38.23], [1.81, 2.04, 36.81], [1.81, 9.22, 36.81], [4.32, 3.24, 36.74], [4.31, 0.85, 35.65], [0.55, 3.24, 34.38], [3.06, 3.24, 34.38], [1.81, 0.85, 34.38], [4.32, 0.84, 33.2], [1.8, 2.05, 31.9], [1.81, 9.22, 31.91], [4.34, 3.23, 31.94], [4.32, 0.83, 30.71], [0.52, 3.21, 29.37], [3.02, 3.25, 29.6], [1.82, 0.79, 29.35], [4.26, 1.12, 28.38]], "relaxed_positions_A": [[4.3, 8.55, 6.82], [1.79, 3.77, 6.82], [0.1, 2.92, 7.31], [2.6, 7.7, 7.31], [1.17, 6.28, 7.73], [3.68, 1.5, 7.73], [4.94, 0.02, 8.08], [2.43, 4.79, 8.08], [1.71, 9.02, 8.39], [4.22, 4.24, 8.38], [3.42, 6.62, 8.76], [0.91, 1.85, 8.76], [0.05, 5.93, 9.18], [2.56, 1.15, 9.18], [4.03, 9.26, 9.62], [1.52, 4.48, 9.62], [0.01, 3.15, 10.13], [2.52, 7.93, 10.13], [0.72, 7.11, 10.47], [3.23, 2.33, 10.47], [1.82, 0.2, 10.96], [4.33, 4.98, 10.96], [2.53, 4.12, 11.34], [0.02, 8.9, 11.34], [3.49, 7.52, 11.86], [0.98, 2.74, 11.86], [2.51, 1.38, 12.21], [5.02, 6.16, 12.21], [4.2, 0.67, 12.58], [1.69, 5.44, 12.58], [0.82, 7.9, 13.03], [3.33, 3.12, 13.03], [2.51, 7.19, 13.4], [0.0, 2.41, 13.4], [1.54, 1.05, 13.78], [4.05, 5.82, 13.78], [2.51, 4.51, 14.25], [5.02, 9.28, 14.25], [3.23, 8.41, 14.62], [0.72, 3.63, 14.62], [4.3, 1.48, 15.13], [1.79, 6.25, 15.13], [0.0, 5.38, 15.5], [2.51, 0.6, 15.5], [0.97, 8.84, 15.98], [3.48, 4.06, 15.98], [5.02, 2.7, 16.35], [2.51, 7.48, 16.35], [1.69, 1.98, 16.73], [4.2, 6.76, 16.73], [3.33, 9.22, 17.17], [0.82, 4.44, 17.17], [0.0, 8.5, 17.54], [2.51, 3.73, 17.54], [4.05, 2.36, 17.92], [1.54, 7.14, 17.92], [5.02, 5.82, 18.4], [2.51, 1.05, 18.4], [0.72, 0.17, 18.76], [3.23, 4.95, 18.76], [1.79, 2.79, 19.27], [4.3, 7.57, 19.27], [2.51, 6.7, 19.64], [0.0, 1.92, 19.64], [3.48, 0.6, 20.12], [0.97, 5.38, 20.12], [2.51, 4.02, 20.49], [5.02, 8.79, 20.49], [4.2, 3.3, 20.87], [1.69, 8.08, 20.87], [0.82, 0.98, 21.31], [3.33, 5.76, 21.31], [2.51, 0.28, 21.69], [0.0, 5.05, 21.69], [1.55, 3.7, 22.07], [4.05, 8.45, 22.06], [2.49, 7.15, 22.52], [5.01, 2.38, 22.5], [3.23, 1.49, 22.91], [0.72, 6.23, 22.95], [4.28, 4.1, 23.44], [1.76, 8.87, 23.38], [5.0, 7.99, 23.79], [2.51, 3.23, 23.83], [0.98, 1.95, 24.19], [3.44, 6.69, 24.26], [5.01, 5.28, 24.68], [2.44, 0.51, 24.65], [1.64, 4.58, 25.2], [4.14, 9.37, 25.01], [3.25, 2.23, 25.5], [0.79, 7.0, 25.49], [-0.02, 1.52, 25.66], [2.5, 6.34, 25.77], [3.97, 4.99, 26.23], [1.39, 0.14, 26.07], [-0.05, 8.48, 26.72], [2.4, 3.37, 26.92], [0.49, 2.51, 27.17], [3.29, 7.43, 27.11], [0.56, 8.02, 38.96], [3.07, 8.02, 38.96], [1.82, 5.63, 39.18], [4.33, 5.63, 38.15], [1.82, 6.82, 36.73], [1.82, 4.44, 36.73], [4.33, 8.02, 36.67], [4.33, 5.63, 35.57], [0.56, 8.02, 34.3], [3.07, 8.02, 34.3], [1.82, 5.63, 34.3], [4.33, 5.63, 33.08], [1.82, 6.82, 31.78], [1.81, 4.44, 31.8], [4.3, 8.01, 31.83], [4.31, 5.63, 30.58], [0.52, 8.04, 29.44], [3.12, 7.99, 29.24], [1.74, 5.59, 29.19], [4.27, 5.83, 28.16], [0.56, 3.24, 38.96], [3.07, 3.24, 38.96], [1.82, 0.85, 39.18], [4.33, 0.85, 38.15], [1.82, 2.04, 36.73], [1.82, 9.22, 36.73], [4.33, 3.24, 36.67], [4.33, 0.85, 35.57], [0.56, 3.24, 34.3], [3.07, 3.24, 34.3], [1.82, 0.85, 34.3], [4.33, 0.85, 33.11], [1.82, 2.05, 31.81], [1.82, 9.21, 31.82], [4.36, 3.24, 31.84], [4.33, 0.86, 30.65], [0.52, 3.18, 29.23], [3.1, 3.24, 29.48], [1.89, 0.8, 29.29], [4.38, 0.98, 28.29]], "largest_force_eV_per_A": 0.06}, "notes_on_the_results": {"warnings": ["The slab of NiTiO₃ carries a field, by which its levels are put 0.14 eV lower at the interface than in its middle. The values are less sure for that."]}, "run_times": ["structure search with the learned potential PET-MAD and D3 (140 atoms): 303 s on 16 vCPUs (AMD EPYC).", "r²SCAN+rVV10 potentials and edges of a bulk crystal in our DFT code (20 atoms): 50 s on 16 vCPUs (Intel Xeon).", "HSE06 band edges of a bulk crystal in our DFT code (20 atoms): 26 s on 60 vCPUs (Intel Xeon).", "r²SCAN+rVV10 relaxation of a slab in our DFT code, 6 runs (40 to 140 atoms): 60 to 3,774 s each on 16 vCPUs (Intel Xeon).", "r²SCAN+rVV10 single point of a slab in our DFT code, 2 runs (140 atoms): 484 to 548 s each on 60 vCPUs (AMD EPYC, Intel Xeon).", "r²SCAN+rVV10 single point of a slab in our DFT code, 3 runs (40 to 100 atoms): 32 to 344 s each on 16 vCPUs (Intel Xeon)."]}